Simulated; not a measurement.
{"material": "P2₁/c MoO₂(010) on P-3m1 SrMg₂Bi₂(0001)", "family": "metals on semiconductors and insulators", "design": {"substrate": "SrMg2Bi2", "film": "MoO2", "fit": 1}, "method": "One abrupt interface between two stoichiometric slabs in vacuum, at 0 K, with the film strained to the substrate. Indices are on the axes of each space group's standard setting. Each crystal was relaxed beforehand in r²SCAN+rVV10 in VASP. The learned potential PET-MAD ranked its faces and endings, and with D3 chose the arrangement, and but for magnetic metals and some other magnets set the film's thinning and inner displacements and each slab's far face, which DFT holds as they are. r²SCAN+rVV10 in our DFT code (PAW, 480 eV, dipole correction) relaxed up to 6 Å on each side of the interface, and the same atoms of each slab alone, for up to three pairs of endings. The values are those of the pair with the highest work of separation less the cost of its two cuts, which is the potential's less what the bare slabs gain in DFT. Band edges are those of the unstrained bulk crystals in HSE06, plus any spin–orbit shift, lined up by the atoms' potentials in each slab's middle, and followed to the interface along any field there. The spin–orbit shifts of SrMg₂Bi₂ are HSE06's own, on that build. They're how far the whole zone's edges move, against the mean potential, when the coupling is turned on.", "check_against_measurements": {"summary": "The barriers were compared with published measurements on 249 pairs, whatever face was measured and with a pair's two barriers related by its measured gap, and were 0.45 eV off for electrons and 0.53 for holes (root mean square), with the largest misses on wide gaps. Their differences between two substrates under one metal beat predicting none, though for electrons only narrowly without the gaps of over 5 eV, but those between two metals on one substrate didn't: they were 0.44 eV off against 0.38, though 70% of those measured at 0.2 eV or more had the right sign. The works were compared with those of 62 pairs, mostly from liquid drops on ceramics or glass and then raised by 28% (the median by which the solid metals' calculated surface energies exceed their liquids' measured surface tensions), and were 0.76 J/m² too high on average, most of all on nitrides, SiC and diamond, and their differences were worse than predicting none (1.04 against 0.54 J/m²). The dipole is unchecked. Where two metals' barriers were calculated to differ by 0.65 eV or more, the measured difference was typically a third of that, so a ranking of metals is the calculation's, and may not hold in real contacts. The 25 electron barriers that were calculated at 0.6 eV or less, with 1.5 eV or more for holes, were 0.5 eV too low on average. About a fifth of the library was added after this comparison: most of its magnets, ordered alloys and semimetals, every crystal of over 24 atoms, and those with Pr, Nd or a noble gas. Eleven electron barriers with those metals, seven of them Cr's, were then 0.77 eV off, or 0.43 without Cr on BN, which was 2.2 eV too low. Three more were stopped unfinished.", "properties": {"electron barrier": {"bar": "missed, with an error in a change of substrate of 0.63 eV, against a bar of 0.40 and 1.31 for predicting no change", "least_change_taken_as_resolved": "0.65 eV"}, "hole barrier": {"bar": "missed, with an error in a change of substrate of 0.80 eV, against a bar of 0.40 and 1.71 for predicting no change", "least_change_taken_as_resolved": "0.8 eV"}}, "failed": {"a barrier's change between two metals on one substrate": "an error of 0.44 eV, against a bar of 0.40 and 0.38 for predicting no change", "work of separation": "an error in a change of 1.04 J/m², against a bar of 0.45 and 0.54 for predicting no change"}}, "known_limit": "Against measurements of liquid metals on crystals with a gap, this method's works of separation did worse than predicting no change. They are those of ideal, clean faces, and can be many times the measured ones, above all on diamond, SiC and nitrides.", "warnings": ["MoO₂ is taken to have no magnetic order, and so has no spin here, whether or not r²SCAN would give it a moment.", "Nothing tests how far the two crystals would react in time, or whether this interface could be grown. Other faces, endings or oxygen contents can give very different values."], "caution": "Some of these results are doubtful; see the notes after them.", "substrate": {"formula": "SrMg2Bi2", "space_group": "P-3m1", "lattice_lengths_A": [4.796, 4.796, 7.939], "face": "(0001)", "cells_in_the_ending": 1, "outer_planes_before_relaxing": "Mg, Bi at 1.0 Å, Sr at 3.0 Å", "on_the_relaxed_bare_face": "each element's outermost atom lies at a depth of 0.0 Å for Mg, 0.6 Å for Bi and 2.7 Å for Sr", "hse06_gap_eV": 0.48, "r2scan_rvv10_gap_without_spin_orbit_coupling_eV": 1.14, "spin_orbit_coupling_included": true, "bare_ionisation_energy_eV": 3.39, "bare_electron_affinity_eV": 2.91}, "film": {"formula": "MoO2", "space_group": "P2_1/c", "lattice_lengths_A": [5.534, 4.865, 5.636], "face": "(010)", "cells_in_the_ending": 1, "outer_planes_before_relaxing": "O₂, Mo₂ at 1.1 Å, O₂ at 2.1 Å, O₂ at 2.5 Å", "on_the_relaxed_bare_face": "each element's outermost atom lies at a depth of 0.0 Å for O and 1.3 Å for Mo", "note": "The lattice lengths are the unstrained crystal's, and the bare levels the strained film's.", "bare_work_function_eV": 6.15}, "fit": "3 cells of MoO₂(010) on 4 of SrMg₂Bi₂(0001), with [201] along [11-20], in 79.7 Å² and 150 atoms; the film is strained by +0.3% and −1.8% in the plane and +0.9% along its normal", "values": {"electron_barrier_eV": null, "hole_barrier_eV": null, "work_of_separation_J_per_m2": 0.99, "shortest_distance_across_A": 1.97, "interface_dipole_eV": null}, "standard_errors": {"electron_barrier_eV": null, "hole_barrier_eV": null, "interface_dipole_eV": null}, "definitions": {"electron_barrier_eV": "The substrate's conduction edge less the Fermi level.", "hole_barrier_eV": "The Fermi level less the substrate's valence edge.", "work_of_separation_J_per_m2": "The energy to part the interface into two relaxed slabs, with the film still strained.", "shortest_distance_across_A": "The shortest distance between an atom of the substrate and one of the film.", "interface_dipole_eV": "How far joining raises the film's levels against the substrate's, from where a common vacuum level puts them.", "standard_errors": "Rough allowances for tied endings, a field in a slab, charge in r²SCAN's bands or a semimetal's gap on the k-mesh. They aren't statistical, and leave out the method's own error."}, "search": ["the learned potential PET-MAD, with D3's dispersion, relaxed 32 placings, and has a work of separation of 0.84 J/m² for this one", "SrMg₂Bi₂ ends, before relaxing and in one cell of its face, in Mg, Bi at 1.0 Å, Sr at 3.0 Å", "MoO₂ ends, before relaxing and in one cell of its face, in O₂, Mo₂ at 1.1 Å, O₂ at 2.1 Å, O₂ at 2.5 Å"], "other_endings": [], "bonding": "shortest distance across 1.97 Å (O–Mg, the film's atom first); contacts within 1.17 times their covalent radii and 0.7 Å of both atoms' shortest: O–Mg 7.5 per nm² at 1.97–2.13 Å, Mo–Bi 1.3 per nm² at 3.17 Å", "structure": {"cell_A": [[9.592, 0.0, 0.0], [-4.796, 8.307, 0.0], [0.0, 0.0, 50.4]], "symbols": "Mg Bi Sr Bi Mg Mg Bi Sr Bi Mg Mg Bi Sr Bi Mg Mg Bi Sr Bi Mg Mg Bi Sr Bi Mg Mg Bi Sr Bi Mg Mg Bi Sr Bi Mg Mg Bi Sr Bi Mg Mg Bi Sr Bi Mg Mg Bi Sr Bi Mg Mg Bi Sr Bi Mg Mg Bi Sr Bi Mg O O Mo Mo O O O O Mo Mo O O O O Mo Mo O O O O Mo Mo O O O O Mo Mo O O O O Mo Mo O O O O Mo Mo O O O O Mo Mo O O O O Mo Mo O O O O Mo Mo O O O O Mo Mo O O O O Mo Mo O O O O Mo Mo O O O O Mo Mo O O O O Mo Mo O O", "substrate_atoms": 60, "positions_from_the_learned_potential_A": [[2.4, 1.39, 7.37], [-0.0, 2.77, 7.94], [0.0, 0.0, 10.07], [2.4, 1.38, 12.1], [-0.0, 2.77, 13.06], [2.4, 1.38, 15.05], [-0.0, 2.77, 16.01], [0.0, 0.0, 18.02], [2.4, 1.38, 20.04], [-0.0, 2.77, 21.0], [2.4, 1.38, 22.99], [-0.0, 2.77, 23.95], [-4.76, 8.28, 26.09], [2.29, 1.11, 28.49], [0.16, 3.13, 29.05], [-0.0, 5.54, 7.37], [-2.4, 6.92, 7.94], [-2.39, 4.16, 10.07], [-0.0, 5.54, 12.1], [-2.4, 6.92, 13.06], [-0.0, 5.54, 15.05], [-2.4, 6.92, 16.01], [7.19, 4.15, 18.02], [-0.0, 5.54, 20.04], [-2.4, 6.92, 21.0], [-0.0, 5.54, 22.99], [-2.4, 6.92, 23.95], [-2.33, 4.2, 25.93], [0.08, 5.68, 27.78], [-2.59, 6.48, 28.96], [7.19, 1.39, 7.37], [4.8, 2.77, 7.94], [4.8, 0.0, 10.07], [7.19, 1.38, 12.1], [4.8, 2.77, 13.06], [7.19, 1.38, 15.05], [4.8, 2.77, 16.01], [4.8, -0.0, 18.02], [7.19, 1.38, 20.04], [4.8, 2.77, 21.0], [7.19, 1.38, 22.99], [4.8, 2.77, 23.95], [4.78, 0.1, 26.06], [7.32, 1.56, 27.81], [4.81, 2.67, 28.92], [4.79, 5.54, 7.37], [2.4, 6.92, 7.94], [2.4, 4.16, 10.07], [4.8, 5.54, 12.1], [2.4, 6.92, 13.06], [4.8, 5.54, 15.05], [2.4, 6.92, 16.01], [2.4, 4.15, 18.02], [4.8, 5.54, 20.04], [2.4, 6.92, 21.0], [4.8, 5.54, 22.99], [2.4, 6.92, 23.95], [2.32, 3.99, 26.03], [4.68, 5.37, 27.63], [2.31, 7.25, 28.93], [3.51, 6.69, 43.03], [5.73, 4.87, 42.73], [-0.09, 3.35, 41.68], [-2.36, 4.55, 41.59], [1.77, 3.5, 40.8], [4.16, 2.24, 40.71], [4.14, 4.97, 40.34], [6.54, 3.41, 40.26], [2.53, 4.55, 39.23], [4.72, 3.42, 39.18], [0.7, 4.54, 38.28], [3.09, 2.98, 38.16], [3.09, 5.77, 37.86], [5.5, 4.54, 37.78], [-0.08, 3.42, 36.81], [-2.28, 4.52, 36.73], [1.73, 3.4, 35.8], [4.14, 2.19, 35.7], [4.14, 4.95, 35.38], [6.53, 3.4, 35.28], [2.51, 4.48, 34.37], [4.69, 3.38, 34.29], [0.67, 4.54, 33.36], [3.07, 2.95, 33.16], [3.08, 5.66, 32.84], [5.48, 4.5, 32.78], [-0.0, 3.4, 32.05], [-2.25, 4.55, 31.92], [1.4, 3.28, 30.76], [4.46, 2.25, 30.82], [-1.29, 3.92, 43.03], [0.93, 2.1, 42.73], [4.71, 0.59, 41.68], [2.43, 1.78, 41.59], [6.57, 0.73, 40.8], [4.16, 7.78, 40.71], [-0.66, 2.2, 40.34], [1.75, 0.64, 40.26], [7.32, 1.78, 39.23], [-0.07, 0.65, 39.18], [5.49, 1.77, 38.28], [7.89, 0.21, 38.16], [-1.7, 3.0, 37.86], [0.71, 1.78, 37.78], [4.72, 0.65, 36.81], [2.51, 1.76, 36.73], [6.53, 0.64, 35.81], [4.16, 7.73, 35.68], [-0.63, 2.2, 35.39], [1.76, 0.68, 35.23], [7.31, 1.75, 34.4], [-0.06, 0.65, 34.29], [5.49, 1.71, 33.35], [7.89, 0.23, 33.21], [7.82, 2.9, 32.87], [0.68, 1.67, 32.68], [4.83, 0.69, 31.95], [2.63, 1.8, 31.64], [1.34, 8.26, 30.66], [3.63, 6.8, 30.45], [3.51, 1.16, 43.03], [0.93, 7.63, 42.73], [4.71, 6.12, 41.68], [2.43, 7.32, 41.59], [-3.02, 6.27, 40.8], [-0.64, 5.01, 40.71], [-0.66, 7.73, 40.34], [1.75, 6.18, 40.26], [-2.27, 7.32, 39.23], [-0.07, 6.18, 39.18], [-4.1, 7.31, 38.28], [-1.7, 5.75, 38.16], [3.09, 0.23, 37.86], [0.71, 7.31, 37.78], [4.72, 6.19, 36.81], [2.51, 7.29, 36.73], [-3.05, 6.2, 35.77], [-0.65, 4.96, 35.7], [-0.67, 7.77, 35.39], [1.74, 6.16, 35.29], [-2.29, 7.33, 34.34], [-0.1, 6.2, 34.34], [-4.11, 7.31, 33.24], [-1.69, 5.76, 33.21], [3.12, 0.17, 32.7], [0.71, 7.24, 32.88], [4.77, 6.18, 31.94], [2.5, 7.3, 31.98], [-3.18, 5.93, 30.78], [-1.1, 3.88, 30.51]], "relaxed_positions_A": [[2.4, 1.39, 7.37], [-0.0, 2.77, 7.94], [0.0, 0.0, 10.07], [2.4, 1.38, 12.1], [0.0, 2.77, 13.06], [2.4, 1.38, 15.05], [0.0, 2.77, 16.01], [0.0, 0.0, 18.02], [2.4, 1.38, 20.04], [0.0, 2.77, 21.0], [2.4, 1.38, 22.99], [0.0, 2.77, 23.95], [-4.8, 8.28, 26.07], [2.29, 1.0, 28.6], [0.26, 3.15, 29.16], [-0.0, 5.54, 7.37], [-2.4, 6.92, 7.94], [-2.39, 4.16, 10.07], [0.0, 5.54, 12.1], [-2.4, 6.92, 13.06], [0.0, 5.54, 15.05], [-2.4, 6.92, 16.01], [7.19, 4.15, 18.02], [0.0, 5.54, 20.04], [-2.4, 6.92, 21.0], [0.0, 5.54, 22.99], [-2.4, 6.92, 23.95], [-2.33, 4.19, 25.93], [0.1, 5.68, 27.89], [-2.52, 6.4, 28.97], [7.19, 1.39, 7.37], [4.8, 2.77, 7.94], [4.8, 0.0, 10.07], [7.19, 1.38, 12.1], [4.8, 2.77, 13.06], [7.19, 1.38, 15.05], [4.8, 2.77, 16.01], [4.8, 0.0, 18.02], [7.19, 1.38, 20.04], [4.8, 2.77, 21.0], [7.19, 1.38, 22.99], [4.8, 2.77, 23.95], [4.83, 0.09, 26.05], [7.34, 1.59, 27.96], [4.8, 2.66, 29.0], [4.79, 5.54, 7.37], [2.4, 6.92, 7.94], [2.4, 4.16, 10.07], [4.8, 5.54, 12.1], [2.4, 6.92, 13.06], [4.8, 5.54, 15.05], [2.4, 6.92, 16.01], [2.4, 4.15, 18.02], [4.8, 5.54, 20.04], [2.4, 6.92, 21.0], [4.8, 5.54, 22.99], [2.4, 6.92, 23.95], [2.31, 4.09, 25.96], [4.66, 5.36, 27.73], [2.42, 7.23, 29.03], [3.54, 6.59, 43.07], [5.75, 4.76, 42.77], [-0.06, 3.25, 41.71], [-2.34, 4.44, 41.62], [1.8, 3.39, 40.84], [4.19, 2.14, 40.75], [4.17, 4.86, 40.37], [6.57, 3.31, 40.3], [2.55, 4.44, 39.27], [4.75, 3.31, 39.21], [0.72, 4.43, 38.32], [3.12, 2.87, 38.2], [3.12, 5.66, 37.9], [5.53, 4.44, 37.81], [-0.05, 3.31, 36.85], [-2.26, 4.42, 36.77], [1.78, 3.31, 35.85], [4.18, 2.09, 35.77], [4.17, 4.86, 35.4], [6.58, 3.31, 35.28], [2.56, 4.39, 34.4], [4.68, 3.23, 34.34], [0.7, 4.4, 33.45], [3.05, 2.79, 33.27], [3.1, 5.5, 32.76], [5.43, 4.28, 32.79], [0.06, 3.31, 32.13], [-2.36, 4.47, 31.98], [1.48, 3.22, 30.89], [4.45, 2.2, 30.88], [-1.26, 3.82, 43.07], [0.96, 1.99, 42.77], [4.74, 0.48, 41.71], [2.46, 1.67, 41.62], [6.6, 0.63, 40.84], [4.19, 7.67, 40.75], [-0.63, 2.09, 40.37], [1.78, 0.54, 40.3], [7.35, 1.67, 39.27], [-0.05, 0.54, 39.21], [5.52, 1.66, 38.32], [7.92, 0.1, 38.2], [-1.68, 2.89, 37.9], [0.74, 1.67, 37.81], [4.75, 0.54, 36.85], [2.54, 1.65, 36.77], [6.57, 0.54, 35.84], [4.19, 7.64, 35.73], [-0.61, 2.13, 35.38], [1.77, 0.58, 35.27], [7.33, 1.66, 34.41], [-0.06, 0.54, 34.32], [5.48, 1.55, 33.41], [7.88, 0.08, 33.25], [7.84, 2.73, 32.76], [0.67, 1.53, 32.66], [4.81, 0.56, 31.94], [2.66, 1.65, 31.68], [1.38, 8.11, 30.66], [3.65, 6.71, 30.6], [3.54, 1.05, 43.07], [0.96, 7.53, 42.77], [4.74, 6.02, 41.71], [2.46, 7.21, 41.62], [-3.0, 6.16, 40.84], [-0.61, 4.91, 40.75], [-0.63, 7.63, 40.37], [1.78, 6.08, 40.3], [-2.24, 7.21, 39.27], [-0.05, 6.08, 39.21], [-4.07, 7.2, 38.32], [-1.68, 5.64, 38.2], [3.12, 0.12, 37.9], [0.74, 7.21, 37.81], [4.75, 6.08, 36.85], [2.54, 7.19, 36.77], [-3.03, 6.09, 35.83], [-0.61, 4.89, 35.77], [-0.64, 7.67, 35.41], [1.78, 6.08, 35.28], [-2.26, 7.22, 34.37], [-0.1, 6.09, 34.38], [-4.07, 7.15, 33.3], [-1.71, 5.6, 33.29], [3.12, 0.05, 32.78], [0.65, 7.05, 32.81], [4.89, 5.96, 31.99], [2.46, 7.21, 32.04], [-3.24, 5.65, 30.65], [-0.96, 3.9, 30.65]], "largest_force_eV_per_A": 0.053}, "notes_on_the_results": {"warnings": ["The Fermi level has reached r²SCAN's own valence band, whose carriers hold it back, so the barriers are less sure. The edges are read just behind the relaxed atoms.", "The comparison with measurements had no search of the whole zone, and took every spin–orbit shift from r²SCAN, so it doesn't test how the edges of SrMg₂Bi₂ are found here."], "why_null": "Values of electron_barrier_eV, hole_barrier_eV and interface_dipole_eV that aren't known to be sound are left out."}, "run_times": ["structure search with the learned potential PET-MAD and D3 (150 atoms): 337 s on 16 vCPUs (Intel Xeon).", "r²SCAN+rVV10 potentials and edges of a bulk crystal in our DFT code (5 atoms): 5 s on 16 vCPUs (AMD EPYC).", "HSE06 band edges of a bulk crystal in our DFT code (5 atoms): 10 s on 16 vCPUs (AMD EPYC).", "r²SCAN+rVV10 relaxation of a slab in our DFT code, 3 runs (60 to 150 atoms): 51 to 1,506 s each on 16 vCPUs (Intel Xeon).", "r²SCAN+rVV10 single point of a slab in our DFT code, 3 runs (60 to 150 atoms): 74 to 432 s each on 16 vCPUs (Intel Xeon).", "HSE06 band edges of SrMg₂Bi₂, at listed points and over the zone, in our DFT code (5 atoms): 22 s on 16 vCPUs (Intel Xeon).", "HSE06 band edges of SrMg₂Bi₂ over the zone, without and with spin–orbit coupling, each started from r²SCAN, in our DFT code (5 atoms): 219 s on 16 vCPUs (Intel Xeon)."]}